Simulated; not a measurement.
{"formula": "Y6MnSn2S14", "space_group": "P3", "property": "effective masses", "method": {"name": "r²SCAN without spin–orbit coupling or phonons, as the bare bands' conductivity masses, averaged over each edge's carriers at 300 K", "program": "The DFT code and BoltzTraP2 26.3.1", "known_error": "We have no test on magnets or on bands as narrow as its holes', whose masses depend strongly on the functional, and whose real carriers often hop as small polarons."}, "notes": ["A carrier's mass is the harmonic mean over directions.", "The distance to the next band is the least at one k-point, among the states within 0.1 eV of the edge.", "The moments are held in their order, which a real crystal may have lost at 300 K. Another order, even of nearly the same energy, can halve or double a heavy mass.", "Values are capped at 50 mₑ. A heavier mass is only rough, and the interpolation's noise can make it far too light.", "The remaining notes are on the crystal's structure and ground state.", "r²SCAN can choose the wrong magnetic order, or give one to a crystal that really has none."], "caution": "Some of these results are doubtful; see the notes after them.", "values": {"electron_mass_mₑ": 1.6, "electron_masses_by_direction_mₑ": {"in the ab plane": 6.2, "along c": 0.66}, "electron_density_of_states_mass_mₑ": 4.0, "effective_density_of_conduction_states_at_300_K_per_cm3": 2e+20, "distance_to_the_next_conduction_band_of_its_spin_eV": 0.0, "hole_mass_mₑ": 31, "hole_masses_by_direction_mₑ": {"in the ab plane": 25, "along c": "over 50"}, "hole_density_of_states_mass_mₑ": 15, "effective_density_of_valence_states_at_300_K_per_cm3": 1.5e+21, "distance_to_the_next_valence_band_of_its_spin_eV": 0.0}, "structure": {"cell": {"a": 9.696, "c": 6.235}, "sites": [["Y", "3d", 0.1541, 0.3581, 0], ["Y", "3d", 0.3632, 0.2098, 0.5124], ["Mn", "1a", 0, 0, 0.328], ["Sn", "1b", "1/3", "2/3", 0.4386], ["Sn", "1c", "2/3", "1/3", 0.9504], ["S", "1b", "1/3", "2/3", 0.8204], ["S", "1c", "2/3", "1/3", 0.3305], ["S", "3d", 0.1105, 0.2503, 0.5842], ["S", "3d", 0.0819, 0.5596, 0.2591], ["S", "3d", 0.2498, 0.1375, 0.1055], ["S", "3d", 0.5199, 0.0817, 0.7702]], "relaxed_in": "r²SCAN", "starting_structure": "a guess, made by putting other elements into a known structure and scaling its cell"}, "ground_state": {"method": "r²SCAN", "program": "dft", "energy_above_hull_meV_per_atom": 29, "magnetic_order": "antiferromagnetic"}, "notes_on_the_results": {"notes": ["Holes: 24.6 mₑ in the ab plane and 67 along c, with a harmonic mean of 31.1. Their density-of-states mass, with all bands and valleys, is 15.3 mₑ. At the edge's own wavevector, the next band of its spin lies 0.08 eV lower. Among the states within 0.1 eV of the edge, that vertical distance falls to zero.", "The magnetic cell is twice as large as the crystal's primitive cell. That folds the bands, so the next band can be the same one, brought from another wavevector.", "A check of the slopes at some points suggests that the interpolation makes the electrons about 8% too heavy.", "The remaining notes are on the crystal's structure and ground state.", "The crystal's relaxation moved far from the starting structure.", "Without a U, the gap in r²SCAN of a compound with moments on an open d shell can be several times too narrow."]}, "run_times": {"this_property": ["r²SCAN single point with band energies, 9 runs (46 atoms, 48 k-points, spin-polarised): from 41 s (bands at 2 k-points) to 8.4 min (bands at 268 k-points) on 16 vCPUs (AMD EPYC), summing to 45 min.", "BoltzTraP2, band interpolation and Boltzmann transport (46 atoms, 14 bands, 387 irreducible k-points): 14 s on 4 vCPUs (AMD EPYC).", "Together these used 12 vCPU-hours."]}}